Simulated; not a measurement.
{"reaction": "SiCl4 + Al(C2H5)3 → SiCl3CH2CH3 + Al(C2H5)2Cl", "what": "Exchange of ligands in the gas: Cl on Si changes places with C2H5 on the Al of Al(C2H5)3.", "about": "One reaction of two uncharged molecules in the gas. The first is a precursor for atomic layer or chemical vapour deposition, a fragment of one or the product of its earlier exchanges, and the other a co-reactant, etchant, by-product or radical that it may meet. Such reactions run where doses overlap, and are only analogues of those on a surface. The reaction was listed by rule, so the same pair may react faster in another way, and its molecules may never have been made. Each is taken as a monomer, though some, such as BH3 and many of Al's, dimerise. Formulas show which atoms are joined, and no multiple bonds.", "method": {"program": "PySCF 2.15.1, in Gaussian basis sets with density fitting. Elements beyond Kr have scalar-relativistic core potentials, and lighter ones no relativity.", "search": "The learned potential OrbMol-v2 searched each molecule's shapes, conformers and spins. It sought the path from random guesses with the bonds half made, and by drawing the free molecules together, and followed each saddle down on both sides. Isomers of one complex are taken to interconvert freely.", "structures": "The lowest few forms of each molecule and the lowest path's saddles were relaxed in ωB97X-D3(BJ), in def2-TZVP with def2-SVP on C and H. So were that path's intermediates, and the reactants' complex and the deepest one where the potential binds them by over 34 kJ/mol, in one whole spin. That functional also gave the harmonic vibrations (by finite differences), the dipoles, the Mayer bond orders and the Hirshfeld charges, whose free atoms are spherical, spin-restricted Hartree–Fock ones.", "energies": "Single points on those structures in def2-TZVPD, with no counterpoise correction. ωB97M-V is the main method, and each molecule has the spin that is lowest in it. Open shells are unrestricted, and so is a singlet saddle, pair's complex or molecule with a partly filled d shell, where ωB97X-D3(BJ) finds that lower. Those states were tested for stability only in that functional, from which the others start. The d⁰ molecules of Cr, Ru and Os were tested too, unless a doubt says otherwise, but are taken as open shells only where all four functionals prefer that by 8 kJ/mol or more, since exact exchange favours it. Other singlet molecules are restricted and untested. r²SCAN has no exact exchange, and usually puts barriers too low. Spin–orbit coupling is left out, but for the levels of free O, OH and halogen atoms, which are from separate first-order PBE0 runs in our DFT code.", "CCSD(T)": "On restricted Hartree–Fock orbitals with a frozen core, in def2-TZVPP, plus MP2's change on going to def2-QZVPP. It isn't extrapolated to a complete basis. Transition metals' outer s and p shells, and the d shells of Ga to Br and In to I, are correlated in these valence bases with no counterpoise correction, which overbinds their saddles and complexes (by up to 26 kJ/mol, or 39%, in a few tests in MP2).", "thermal_terms": "Ideal gases at 1 bar, of rigid rotors with unscaled harmonic vibrations, each in one conformer. The entropy of modes under about 100 cm⁻¹ is damped by Grimme's formula. All the methods share these terms.", "rates": "Transition-state theory from the free reactants over each saddle, with Eckart's tunnelling. That is in series with their meeting, as hard spheres 5 Å across, and with the products' parting, by detailed balance with such a meeting (or for a single product, with its falling apart at kT/h). They're forward rates, in the limit of high pressure, with any complex in a steady state. An error of 10 kJ/mol changes one eightfold at 300 °C. The shared entropies' error can be tenfold too, and isn't in the spread."}, "known_errors": ["Against measurements on small molecules, ωB97M-V missed three of our five marks. Its reaction enthalpies are off by 7 kJ/mol on average (8%) in 27 cases with no transition metal, which passed, and by 20 (24%) in 14 with one, which missed. Its 16 rates of abstraction are off threefold on average, which passed. Its 12 other rates are off twentyfold, and their changes between like cases by 106%, which missed. The worst are its only two of transition metals: Ti(NMe2)4 with NH3 is ten million times too slow, for no known reason, and Fe(CO)4 with H2, which changes spin, 20,000 times too fast. Its 20 activation energies are off by 7 kJ/mol (42%), which missed. In that order CCSD(T), which lacks that Ti case, is off by 6%, 16%, elevenfold, eightfold and 21%. Four more cases have no calculated rate. Nearly all the rates are of silanes and germanes, and none is of Mo, W, Ru, Rh or Ir, nor of an exchange between centres, a silylation, an addition to an oxo or a transfer of O.", "In 47 random cases with a rate, most of them small, a separate search from other random starts gave one over ten times higher in 1 (2%), by 300,000 times, and over ten times lower in 2.", "DFT refines only the potential's lowest saddle for a stage, unless that fails. "], "molecules": {"SiCl4": {"spin": "singlet", "reacting_bonds": ["Si–Cl 2.02 Å, order 1.25"], "charges_e": ["Si +0.34"], "dipole_D": 0.01, "symmetry_number": 12}, "Al(C2H5)3": {"spin": "singlet", "reacting_bonds": ["Al–C 1.96 Å, order 1.03"], "charges_e": ["Al +0.57"], "dipole_D": 0.0, "symmetry_number": 3}, "SiCl3CH2CH3": {"spin": "singlet", "reacting_bonds": ["Si–C 1.84 Å, order 1.13"], "charges_e": ["Si +0.36"], "dipole_D": 2.16, "symmetry_number": 1}, "Al(C2H5)2Cl": {"spin": "singlet", "reacting_bonds": ["Al–Cl 2.11 Å, order 1.14"], "charges_e": ["Al +0.56"], "dipole_D": 2.16, "symmetry_number": 2}}, "reaction_enthalpy_at_298_K_kJ_mol": {"ωB97M-V": -115.6, "PW6B95-D3(BJ)": -115.6, "PBE0-D3(BJ)": -116.2, "r²SCAN-D4": -116.2, "CCSD(T)": -116.5, "range": "0.9 kJ/mol, 1% of their mean size", "signs": "agree"}, "of_which_zero_point_kJ_mol": 5.1, "reaction_entropy_at_298_K_J_mol_K": 16.8, "ωB97M-V_reaction_free_energy_at_1_bar_kJ_mol": {"100 °C": -122.0, "200 °C": -123.9, "300 °C": -125.7, "400 °C": -127.6}, "paths": [{"whole_spin": "singlet", "tries": 208, "path": "The lowest found. A lower one may exist.", "stages": [{"saddle_between": "the reactants' complex and the products' complex, by descents on the potential, whose saddle is like this one", "imaginary_mode_cm-1": "181i", "enthalpy_over_the_free_reactants_at_298_K_kJ_mol": {"ωB97M-V": 69.6, "PW6B95-D3(BJ)": 60.2, "PBE0-D3(BJ)": 62.5, "r²SCAN-D4": 68.0, "range": "9.4 kJ/mol, 14% of their mean size", "signs": "agree"}, "of_which_zero_point_kJ_mol": 8.3, "entropy_at_298_K_J_mol_K": -195.0, "parting": ["Si–Cl 2.14 Å, order 0.90", "Al–C 2.05 Å, order 0.68"], "forming": ["Si–C 2.42 Å, order 0.44", "Al–Cl 2.35 Å, order 0.48"], "charge_on_the_first_reactants_atoms_e": 0.05, "structure_Å": "Cl 0.00 0.00 0.00; Si 1.85 0.84 -0.50; Cl 2.59 -1.05 -1.20; Cl 2.42 1.31 1.41; Cl 1.11 2.23 -1.81; Al 3.99 0.35 -2.47; C 3.99 1.83 -1.05; H 4.34 2.38 -1.96; H 3.36 2.63 -0.64; C 5.18 1.57 -0.11; H 5.32 2.40 0.60; H 6.12 1.45 -0.67; H 5.04 0.66 0.49; C 5.70 -0.60 -2.46; H 5.97 -0.90 -1.43; H 6.51 0.07 -2.79; C 5.64 -1.84 -3.37; H 5.44 -1.56 -4.42; H 6.58 -2.42 -3.36; H 4.84 -2.53 -3.07; C 3.06 0.70 -4.15; H 3.38 -0.10 -4.86; H 1.97 0.59 -4.06; C 3.41 2.07 -4.74; H 2.96 2.23 -5.74; H 3.05 2.89 -4.10; H 4.50 2.21 -4.86"}], "lowest_complexes_found": [{"what": "the products' complex", "enthalpy_over_the_free_reactants_at_298_K_kJ_mol": {"ωB97M-V": -152.0, "PW6B95-D3(BJ)": -152.8, "PBE0-D3(BJ)": -153.4, "r²SCAN-D4": -149.3, "range": "4.1 kJ/mol, 3% of their mean size", "signs": "agree"}, "entropy_at_298_K_J_mol_K": -155.8, "parting": ["Si–Cl 3.76 Å, order 0.02", "Al–C 4.47 Å, order 0.00"], "forming": ["Si–C 1.84 Å, order 1.16", "Al–Cl 2.14 Å, order 1.03"], "other_bonds_between_the_two": ["Cl–Al 2.59 Å, order 0.29"], "charge_on_the_first_reactants_atoms_e": -0.02}, {"what": "the reactants' complex", "enthalpy_over_the_free_reactants_at_298_K_kJ_mol": {"ωB97M-V": -23.0, "PW6B95-D3(BJ)": -25.3, "PBE0-D3(BJ)": -22.0, "r²SCAN-D4": -18.9, "range": "6.4 kJ/mol, 29% of their mean size", "signs": "agree"}, "entropy_at_298_K_J_mol_K": -157.0, "parting": ["Si–Cl 2.04 Å, order 1.13", "Al–C 1.97 Å, order 1.05"], "forming": ["Si–C 3.93 Å, order 0.00", "Al–Cl 2.79 Å, order 0.17"], "charge_on_the_first_reactants_atoms_e": 0.21}]}], "rates": {"°C": [100, 200, 300, 400], "log10_rate_constant_cm3_per_molecule_and_s": {"ωB97M-V": [-26.3, -24.1, -22.6, -21.5], "PW6B95-D3(BJ)": [-25.0, -23.1, -21.7, -20.8], "PBE0-D3(BJ)": [-25.3, -23.3, -21.9, -21.0], "r²SCAN-D4": [-26.1, -23.9, -22.4, -21.4], "range": [1.3, 1.0, 0.9, 0.7]}, "ωB97M-V_log10_chance_per_collision": [-16.8, -14.6, -13.1, -12.1], "ωB97M-V_limited_at_300_°C_by": "a saddle", "ωB97M-V_tunnelling_factor_at_the_highest_saddle": [1.0, 1.0, 1.0, 1.0]}, "run_times": ["search over shapes, conformers and spins, with the learned potential OrbMol-v2, 4 runs (5 to 22 atoms): 10 to 98 s each on 4 vCPUs (AMD EPYC, Intel Xeon).", "ωB97X-D3(BJ) relaxations and vibrations, and single points in four functionals, in PySCF, 4 runs (5 to 22 atoms): 105 to 856 s each on 8 vCPUs (AMD EPYC).", "search for a reaction's path, with the learned potential OrbMol-v2, 2 runs (27 atoms): 652 to 1,066 s each on 16 vCPUs (AMD EPYC, Intel Xeon).", "ωB97X-D3(BJ) saddle search and vibrations, and single points in four functionals, in PySCF (27 atoms): 3,530 s on 16 vCPUs (Intel Xeon).", "ωB97X-D3(BJ) relaxation of a complex, its vibrations, and single points in four functionals, in PySCF, 2 runs (27 atoms): 4,331 to 4,404 s each on 16 vCPUs (AMD EPYC, Intel Xeon).", "CCSD(T) in a triple-zeta basis, and MP2 in that and a quadruple-zeta one, in PySCF (5 atoms): 164 s on 8 vCPUs (AMD EPYC).", "CCSD(T) in a triple-zeta basis, and MP2 in that and a quadruple-zeta one, in PySCF (22 atoms): 1,993 s on 32 vCPUs (AMD EPYC).", "CCSD(T) in a triple-zeta basis, and MP2 in that and a quadruple-zeta one, in PySCF, 2 runs (11 to 16 atoms): 678 to 795 s each on 16 vCPUs (AMD EPYC)."]}